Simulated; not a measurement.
{"formula": "Ba3NbF10", "space_group": "Cmcm", "property": "magnetic ordering temperature, exchange couplings and magnons", "method": {"name": "r²SCAN fit to collinear orders' energies, with a classical Monte Carlo", "program": "The DFT code and UppASD 6.0.2", "known_error": "On insulators in our tests, it came within a quarter of the measured ordering temperature for 8 of 17, and was mostly too high."}, "notes": ["These values belong to the calculated collinear order, which may well not be the real one, and another order would have others.", "The couplings are from the energies of collinear orders, with the relaxed crystal held. 14 runs were made, in cells of up to 56 atoms. The k-meshes have 12 to 24 points.", "The model leaves out anisotropy, which can hold a collinear order against a small gain.", "The Curie–Weiss temperature is much rougher than an ordering temperature, and can have the wrong sign where couplings compete.", "A coupling's neighbours are the number of such pairs that an atom of its first site has, on average.", "With the same couplings, quantum spins S would have mean-field and Curie–Weiss temperatures (S + 1)/S times as large as these classical ones.", "The remaining notes are on the crystal's structure and ground state.", "r²SCAN can choose the wrong magnetic order, or give one to a crystal that really has none."], "caution": "Some of these results are doubtful; see the notes after them.", "structure": {"cell": {"a": 10.992, "b": 13.168, "c": 6.066}, "sites": [["Ba", "4c", 0, 0.1127, 0.25], ["Ba", "8g", 0.2135, 0.3877, 0.25], ["Nb", "4c", 0, 0.6804, 0.25], ["F", "8e", 0.1387, 0, 0], ["F", "8f", 0, 0.3953, 0.0387], ["F", "8g", 0.1618, 0.5979, 0.25], ["F", "16h", 0.1172, 0.234, 0.5397]], "relaxed_in": "r²SCAN", "starting_structure": "a guess, made by putting other elements into another crystal's structure, and relaxing or resizing it with learned potentials"}, "values": {"curie_temperature_K": null, "mean_field_temperature_K": null, "curie_weiss_temperature_K": -0.23, "model_keeps_the_order": false, "magnon_bandwidth_meV": null, "mean_spins_with_what_they_induce_μB": {"Nb": 1.0}, "chief_couplings": [{"pair": "Nb–Nb", "distance_Å": 5.64, "neighbours": 2, "J_meV": -0.04}, {"pair": "Nb–Nb", "distance_Å": 6.07, "neighbours": 2, "J_meV": -0.03}, {"pair": "Nb–Nb", "distance_Å": 6.54, "neighbours": 4, "J_meV": 0.02}, {"pair": "Nb–Nb", "distance_Å": 8.58, "neighbours": 4, "J_meV": 0.0}, {"pair": "Nb–Nb", "distance_Å": 8.95, "neighbours": 2, "J_meV": 0.0}]}, "ground_state": {"method": "r²SCAN", "program": "dft", "energy_above_hull_meV_per_atom": 0, "magnetic_order": "ferromagnetic", "kind_of_order_is_decided_in_this_method": false}, "notes_on_the_results": {"notes": ["They are fitted to E = −Σ J e·e over pairs of unit vectors, so a positive J favours parallel spins. There are 5 couplings, out to 8.9 Å, which take in those of longer bonds. The fit misses the energies by 0.00 meV per spin, where those energies span 0.17 meV per spin. One of the orders lies 0.09 meV per spin below the calculated order.", "All of one atom's couplings add up to: Nb −0.06 meV.", "Cooled in UppASD, the model ends in a spiral with a period of about 12 Å, 0.09 meV per spin below this order. In that state the Nb–Nb pairs at 5.64 Å that are parallel in this order have a mean cosine of −0.81, and the Nb–Nb pairs at 6.07 Å that are parallel in this order have a mean cosine of +0.31.", "In a classical Monte Carlo (UppASD) the cooled state orders at 0.24 K, against 0.47 K in mean field. Since that state isn't the collinear order that was calculated, neither of its temperatures is given as a value.", "The remaining notes are on the crystal's structure and ground state.", "The magnetic order is undecided, since the lowest states are too close to rank with confidence.", "The gap depends on the order: in r²SCAN and on the same k-points, another state, with opposed spins and no net moment, has a gap that is 0.06 eV wider.", "Without a U, the gap in r²SCAN of a compound with moments on an open d shell can be several times too narrow."]}, "run_times": {"this_property": ["r²SCAN single point, 2 runs (28 atoms, 24 k-points, spin-polarised): 28 to 45 s each on 4 vCPUs (AMD EPYC).", "r²SCAN single point, 12 runs (56 atoms, spin-polarised): from 14 s (12 k-points) to 34 s (16 k-points) on 16 vCPUs (AMD EPYC), summing to 4.2 min.", "UppASD, classical Heisenberg Monte Carlo temperature scan with the model's ground state (2 spins and 14 couplings per cell, supercells of some thousands of spins): 20 s on 16 vCPUs (AMD EPYC).", "Together these used 77 vCPU-minutes."]}}